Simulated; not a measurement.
{"material": "Fm-3m BaTe(100) on Fmmm Cs₂P₃(100)", "family": "junctions of semiconductors and insulators", "design": {"substrate": "Cs2P3", "film": "BaTe", "fit": 1}, "method": "One abrupt interface between two stoichiometric slabs in vacuum, at 0 K, with the film strained to the substrate. Indices are on the axes of each space group's standard setting. Each crystal was relaxed beforehand in r²SCAN+rVV10 in VASP. The learned potential PET-MAD ranked its faces and endings, and with D3 chose the arrangement, and but for magnetic metals and some other magnets set the film's thinning and inner displacements and each slab's far face, which DFT holds as they are. r²SCAN+rVV10 in our DFT code (PAW, 480 eV, dipole correction) relaxed up to 6 Å on each side of the interface, and the same atoms of each slab alone, for up to three pairs of endings. The values are those of the pair with the highest work of separation less the cost of its two cuts, which is the potential's less what the bare slabs gain in DFT. Band edges are those of the unstrained bulk crystals in HSE06, plus any spin–orbit shift from r²SCAN in VASP, lined up by the atoms' potentials in each slab's middle, and followed to the interface along any field there.", "check_against_measurements": {"summary": "The valence offsets were compared with published measurements on 103 pairs, whatever face was measured, and the conduction offsets on 40, many of them derived from measured gaps. They were 0.91 and 0.93 eV off (root mean square). Half of the valence offsets were within 0.38 eV, but 19 missed by over 1 eV, and the worst by 3.9 eV. Sorted afterwards, those with a face that is said to be made neutral by a partly filled plane, or with a warning of a field, did no better than predicting no change, and those with a gap of over 6 eV were about 1.2 eV off. The work and the dipole are unchecked. About a fifth of the library was added after this comparison: most of its magnets, ordered alloys and semimetals, every crystal of over 24 atoms, and those with Pr, Nd or a noble gas.", "properties": {"valence offset": {"bar": "missed, with a mean error in a change of 0.92 eV, against a bar of 0.35 and 1.76 for predicting no change", "least_change_taken_as_resolved": "0.95 eV"}, "conduction offset": {"bar": "missed, with a mean error in a change of 0.70 eV, against a bar of 0.35 and 1.42 for predicting no change", "least_change_taken_as_resolved": "0.95 eV"}}}, "known_limit": "Our DFT code often warns that a k-mesh, which is shifted off Γ, lacks the crystal's symmetry. For 107 bulk crystals with that warning, the HSE06 gaps were within 0.1 eV of VASP's. Its effect on the slabs is untested.", "warnings": ["Nothing tests how far the two crystals would react in time, or whether this interface could be grown. Other faces, endings or oxygen contents can give very different values."], "caution": "Some of these results are doubtful; see the notes after them.", "substrate": {"formula": "Cs2P3", "space_group": "Fmmm", "lattice_lengths_A": [9.42, 9.976, 14.971], "face": "(100)", "cells_in_the_ending": 1, "outer_planes_before_relaxing": "Cs, P₂ at 0.5 Å, Cs₂P₂ at 2.4 Å (the cut goes through a plane of Cs₂, and leaves it partly filled, with Cs)", "on_the_relaxed_bare_face": "each element's outermost atom lies at a depth of 0.0 Å for Cs and 0.4 Å for P", "hse06_gap_eV": 1.39, "r2scan_rvv10_gap_without_spin_orbit_coupling_eV": 1.02, "spin_orbit_coupling_included": true, "bare_ionisation_energy_eV": 2.77, "bare_electron_affinity_eV": 1.38}, "film": {"formula": "BaTe", "space_group": "Fm-3m", "lattice_lengths_A": [7.02, 7.02, 7.02], "face": "(100)", "cells_in_the_ending": 1, "outer_planes_before_relaxing": "BaTe, BaTe at 3.5 Å", "on_the_relaxed_bare_face": "each element's outermost atom lies at a depth of 0.0 Å for Te and 0.1 Å for Ba", "note": "The lattice lengths are the unstrained crystal's, and the bare levels the strained film's.", "hse06_gap_eV": 2.04, "r2scan_rvv10_gap_without_spin_orbit_coupling_eV": 1.92, "spin_orbit_coupling_included": true, "bare_ionisation_energy_eV": 4.58, "bare_electron_affinity_eV": 2.53}, "fit": "6 cells of BaTe(100) on 2 of Cs₂P₃(100), with [011] along [010], in 149.3 Å² and 172 atoms; the film is strained by +0.5% and +0.5% in the plane and +0.1% along its normal", "values": {"valence_offset_eV": -0.94, "conduction_offset_eV": -0.28, "work_of_separation_J_per_m2": 0.25, "shortest_distance_across_A": 3.25, "interface_dipole_eV": 0.87, "alignment": "staggered (type II), with the lower conduction edge in BaTe and the higher valence edge in Cs₂P₃"}, "standard_errors": {}, "definitions": {"valence_offset_eV": "The film's valence edge less the substrate's.", "conduction_offset_eV": "The film's conduction edge less the substrate's.", "work_of_separation_J_per_m2": "The energy to part the interface into two relaxed slabs, with the film still strained.", "shortest_distance_across_A": "The shortest distance between an atom of the substrate and one of the film.", "interface_dipole_eV": "How far joining raises the film's levels against the substrate's, from where a common vacuum level puts them."}, "search": ["the learned potential PET-MAD, with D3's dispersion, relaxed 32 placings, and has a work of separation of 0.26 J/m² for this one", "Cs₂P₃ ends, before relaxing and in one cell of its face, in Cs, P₂ at 0.5 Å, Cs₂P₂ at 2.4 Å (the cut goes through a plane of Cs₂, and leaves it partly filled, with Cs)", "BaTe ends, before relaxing and in one cell of its face, in BaTe, BaTe at 3.5 Å"], "other_endings": [], "bonding": "shortest distance across 3.25 Å (Ba–P, the film's atom first); contacts within 1.17 times their covalent radii and 0.7 Å of both atoms' shortest: Ba–P 2.7 per nm² at 3.25–3.54 Å, Te–Cs 2.0 per nm² at 3.59–4.36 Å, Ba–Cs 0.7 per nm² at 4.12 Å", "structure": {"cell_A": [[5.532, 8.302, 0.0], [-12.459, 8.302, 0.0], [0.0, 0.0, 57.6]], "symbols": "Cs P P Cs Cs P P P P Cs Cs P P Cs Cs P P P P Cs Cs P P Cs Cs P P P P Cs Cs P P Cs Cs P P P P Cs Cs P P Cs Cs P P P P Cs Cs P P Cs Cs P P P P Cs Cs P P Cs Cs P P P P Cs Cs P P Cs Cs P P P P Cs Cs P P Cs Cs P P P P Cs Cs P P Cs Cs P P P P Cs Ba Te Ba Te Ba Te Ba Te Ba Te Ba Te Ba Te Ba Te Ba Te Ba Te Ba Te Ba Te Ba Te Ba Te Ba Te Ba Te Ba Te Ba Te Ba Te Ba Te Ba Te Ba Te Ba Te Ba Te Ba Te Ba Te Ba Te Ba Te Ba Te Ba Te Ba Te Ba Te Ba Te Ba Te Ba Te Ba Te", "substrate_atoms": 100, "positions_from_the_learned_potential_A": [[-7.96, 8.31, 6.97], [-8.9, 11.76, 7.44], [1.96, 4.85, 7.44], [-7.87, 14.6, 9.31], [0.94, 2.0, 9.29], [1.1, 5.52, 9.29], [-8.05, 11.09, 9.29], [1.89, 4.79, 11.15], [-8.83, 11.81, 11.15], [-1.73, 4.15, 11.65], [-7.96, 8.3, 11.7], [-2.55, 7.74, 12.09], [-4.38, 8.86, 12.09], [1.59, 2.39, 13.95], [-8.52, 14.21, 13.95], [-5.26, 9.5, 13.95], [-1.67, 7.11, 13.95], [-4.36, 8.9, 15.8], [-2.57, 7.71, 15.8], [1.03, 8.3, 16.3], [-1.73, 4.15, 16.3], [-8.8, 11.86, 16.81], [1.87, 4.74, 16.81], [4.36, 6.54, 18.66], [-11.29, 10.06, 18.66], [0.97, 5.35, 18.66], [-7.9, 11.26, 18.66], [1.87, 4.74, 20.51], [-8.8, 11.86, 20.51], [-1.73, 4.15, 21.01], [1.03, 8.3, 21.01], [-2.57, 7.71, 21.52], [-4.36, 8.9, 21.52], [1.59, 2.39, 23.37], [3.94, 5.91, 23.37], [-5.26, 9.5, 23.37], [-1.67, 7.11, 23.37], [-4.37, 8.88, 25.23], [-2.55, 7.73, 25.23], [1.04, 8.31, 25.6], [-1.75, 4.15, 25.64], [-8.9, 11.78, 26.09], [1.91, 4.85, 26.09], [-7.94, 14.7, 28.18], [0.86, 1.95, 28.1], [0.96, 5.4, 27.92], [-7.96, 11.27, 27.94], [1.88, 4.84, 29.77], [-8.99, 11.74, 29.75], [0.72, 8.23, 30.01], [1.03, 8.31, 6.97], [0.09, 11.76, 7.44], [-7.04, 4.85, 7.44], [-4.41, 6.3, 9.31], [-2.52, 10.3, 9.29], [-7.89, 5.52, 9.29], [0.95, 11.09, 9.29], [-7.11, 4.79, 11.15], [0.16, 11.81, 11.15], [-5.19, 12.45, 11.65], [1.03, 8.3, 11.7], [-11.54, 7.74, 12.09], [4.62, 8.86, 12.09], [-1.87, 10.69, 13.95], [-5.06, 5.91, 13.95], [3.74, 9.5, 13.95], [-5.13, 15.41, 13.95], [4.64, 8.9, 15.8], [-6.04, 16.01, 15.8], [-7.96, 8.3, 16.3], [-5.2, 12.45, 16.3], [0.19, 11.86, 16.81], [-1.59, 13.05, 16.81], [-4.64, 6.54, 18.66], [-2.29, 10.06, 18.66], [-2.49, 13.65, 18.66], [1.1, 11.26, 18.66], [-1.59, 13.05, 20.51], [0.19, 11.86, 20.51], [-5.2, 12.45, 21.01], [-7.96, 8.3, 21.01], [-11.57, 7.71, 21.52], [4.64, 8.9, 21.52], [-1.87, 10.69, 23.37], [-5.06, 5.91, 23.37], [3.74, 9.5, 23.37], [-5.13, 15.41, 23.37], [4.61, 8.85, 25.23], [-11.55, 7.73, 25.23], [-7.95, 8.29, 25.63], [-5.18, 12.46, 25.74], [0.16, 11.76, 26.16], [-7.02, 4.82, 26.18], [-4.35, 6.35, 28.15], [-2.43, 10.19, 28.19], [-2.43, 13.61, 28.04], [1.12, 11.19, 27.99], [-6.93, 4.82, 29.86], [0.23, 11.75, 29.85], [-7.73, 8.35, 29.86], [-5.96, 12.97, 50.55], [-9.42, 12.28, 50.63], [-9.41, 12.28, 47.16], [-5.95, 12.98, 47.14], [-5.95, 12.97, 43.64], [-9.41, 12.28, 43.64], [-9.41, 12.28, 40.12], [-5.95, 12.97, 40.12], [-5.97, 12.98, 36.58], [-9.42, 12.29, 36.57], [-9.44, 12.31, 33.0], [-5.94, 13.02, 33.01], [-1.8, 10.2, 50.55], [-5.26, 9.51, 50.63], [-5.26, 9.51, 47.16], [-1.8, 10.21, 47.14], [-1.8, 10.21, 43.64], [-5.26, 9.51, 43.64], [-5.26, 9.51, 40.12], [-1.8, 10.21, 40.12], [-1.78, 10.2, 36.6], [-5.25, 9.53, 36.68], [-5.23, 9.59, 33.34], [-1.79, 10.03, 33.01], [2.35, 7.44, 50.55], [-1.11, 6.75, 50.63], [-1.1, 6.75, 47.16], [2.35, 7.44, 47.14], [2.35, 7.44, 43.64], [-1.11, 6.75, 43.64], [-1.11, 6.75, 40.12], [2.35, 7.44, 40.12], [2.35, 7.45, 36.62], [-1.12, 6.73, 36.68], [-1.12, 6.62, 33.35], [2.37, 7.52, 33.13], [-8.72, 8.82, 50.55], [-12.18, 8.13, 50.63], [-12.18, 8.13, 47.16], [-8.72, 8.83, 47.14], [-8.72, 8.82, 43.64], [-12.18, 8.13, 43.64], [-12.18, 8.13, 40.12], [-8.72, 8.82, 40.12], [-8.72, 8.82, 36.65], [-12.18, 8.13, 36.68], [-12.18, 8.12, 33.32], [-8.72, 8.78, 33.22], [-4.57, 6.05, 50.55], [-8.03, 5.36, 50.63], [-8.02, 5.36, 47.16], [-4.57, 6.06, 47.14], [-4.57, 6.05, 43.64], [-8.03, 5.36, 43.64], [-8.03, 5.36, 40.12], [-4.57, 6.05, 40.12], [-4.59, 6.06, 36.6], [-2.5, 13.64, 36.59], [-2.47, 13.55, 33.1], [-4.56, 6.2, 33.05], [-0.42, 3.28, 50.55], [-3.88, 2.6, 50.63], [-3.87, 2.6, 47.16], [-0.41, 3.29, 47.14], [-0.41, 3.29, 43.64], [-3.87, 2.6, 43.64], [-3.87, 2.6, 40.12], [-0.41, 3.29, 40.12], [-0.41, 3.27, 36.59], [-3.88, 2.62, 36.59], [-3.91, 2.74, 33.11], [-0.45, 3.22, 33.03]], "relaxed_positions_A": [[-7.96, 8.31, 6.97], [-8.9, 11.76, 7.44], [1.96, 4.85, 7.44], [-7.87, 14.6, 9.31], [0.94, 2.0, 9.29], [1.1, 5.52, 9.29], [-8.05, 11.09, 9.29], [1.89, 4.79, 11.15], [-8.83, 11.81, 11.15], [-1.73, 4.15, 11.65], [-7.96, 8.3, 11.7], [-2.55, 7.74, 12.09], [-4.38, 8.86, 12.09], [1.59, 2.39, 13.95], [-8.52, 14.21, 13.95], [-5.26, 9.5, 13.95], [-1.67, 7.11, 13.95], [-4.36, 8.9, 15.8], [-2.57, 7.71, 15.8], [1.03, 8.3, 16.3], [-1.73, 4.15, 16.3], [-8.8, 11.86, 16.81], [1.87, 4.74, 16.81], [4.36, 6.54, 18.66], [-11.29, 10.06, 18.66], [0.97, 5.35, 18.66], [-7.9, 11.26, 18.66], [1.87, 4.74, 20.51], [-8.8, 11.86, 20.51], [-1.73, 4.15, 21.01], [1.03, 8.3, 21.01], [-2.57, 7.71, 21.52], [-4.36, 8.9, 21.52], [1.59, 2.39, 23.37], [3.94, 5.91, 23.37], [-5.26, 9.5, 23.37], [-1.67, 7.11, 23.37], [-4.36, 8.9, 25.24], [-2.57, 7.71, 25.24], [1.04, 8.3, 25.6], [-1.73, 4.14, 25.71], [-8.91, 11.73, 26.08], [1.96, 4.88, 26.1], [-7.98, 14.68, 28.05], [1.0, 1.93, 28.03], [0.97, 5.37, 27.95], [-7.9, 11.26, 27.92], [1.94, 4.83, 29.79], [-8.9, 11.74, 29.76], [0.62, 8.18, 29.99], [1.03, 8.31, 6.97], [0.09, 11.76, 7.44], [-7.04, 4.85, 7.44], [-4.41, 6.3, 9.31], [-2.52, 10.3, 9.29], [-7.89, 5.52, 9.29], [0.95, 11.09, 9.29], [-7.11, 4.79, 11.15], [0.16, 11.81, 11.15], [-5.19, 12.45, 11.65], [1.03, 8.3, 11.7], [-11.54, 7.74, 12.09], [4.62, 8.86, 12.09], [-1.87, 10.69, 13.95], [-5.06, 5.91, 13.95], [3.74, 9.5, 13.95], [-5.13, 15.41, 13.95], [4.64, 8.9, 15.8], [-6.04, 16.01, 15.8], [-7.96, 8.3, 16.3], [-5.2, 12.45, 16.3], [0.19, 11.86, 16.81], [-1.59, 13.05, 16.81], [-4.64, 6.54, 18.66], [-2.29, 10.06, 18.66], [-2.49, 13.65, 18.66], [1.1, 11.26, 18.66], [-1.59, 13.05, 20.51], [0.19, 11.86, 20.51], [-5.2, 12.45, 21.01], [-7.96, 8.3, 21.01], [-11.57, 7.71, 21.52], [4.64, 8.9, 21.52], [-1.87, 10.69, 23.37], [-5.06, 5.91, 23.37], [3.74, 9.5, 23.37], [-5.13, 15.41, 23.37], [4.63, 8.89, 25.23], [-11.56, 7.7, 25.23], [-7.96, 8.28, 25.62], [-5.16, 12.47, 25.76], [0.14, 11.71, 26.18], [-6.98, 4.86, 26.2], [-4.39, 6.31, 28.1], [-2.39, 10.25, 28.12], [-2.41, 13.64, 28.07], [1.13, 11.18, 28.02], [-6.94, 4.82, 29.9], [0.23, 11.73, 29.89], [-7.54, 8.4, 29.85], [-5.97, 12.98, 50.58], [-9.43, 12.29, 50.66], [-9.43, 12.29, 47.19], [-5.97, 12.98, 47.17], [-5.97, 12.98, 43.67], [-9.43, 12.29, 43.67], [-9.43, 12.29, 40.15], [-5.97, 12.98, 40.15], [-5.99, 12.99, 36.62], [-9.44, 12.29, 36.57], [-9.47, 12.32, 32.91], [-5.96, 13.01, 33.09], [-1.82, 10.21, 50.58], [-5.28, 9.52, 50.66], [-5.28, 9.52, 47.19], [-1.82, 10.21, 47.17], [-1.82, 10.21, 43.67], [-5.28, 9.52, 43.67], [-5.28, 9.52, 40.15], [-1.82, 10.21, 40.15], [-1.79, 10.22, 36.63], [-5.27, 9.53, 36.71], [-5.27, 9.6, 33.37], [-1.83, 10.05, 33.07], [2.33, 7.44, 50.58], [-1.13, 6.75, 50.66], [-1.12, 6.75, 47.19], [2.33, 7.45, 47.17], [2.33, 7.44, 43.67], [-1.13, 6.75, 43.67], [-1.13, 6.75, 40.15], [2.33, 7.44, 40.15], [2.33, 7.45, 36.65], [-1.13, 6.74, 36.71], [-1.14, 6.65, 33.38], [2.33, 7.55, 33.17], [-8.74, 8.83, 50.58], [-12.2, 8.14, 50.66], [-12.2, 8.14, 47.19], [-8.74, 8.83, 47.17], [-8.74, 8.83, 43.67], [-12.2, 8.14, 43.67], [-12.2, 8.14, 40.15], [-8.74, 8.83, 40.15], [-8.74, 8.83, 36.66], [-12.2, 8.13, 36.69], [-12.21, 8.13, 33.31], [-8.75, 8.78, 33.21], [-4.59, 6.06, 50.58], [-8.05, 5.37, 50.66], [-8.04, 5.37, 47.19], [-4.59, 6.06, 47.17], [-4.59, 6.06, 43.67], [-8.05, 5.37, 43.67], [-8.05, 5.37, 40.15], [-4.59, 6.06, 40.15], [-4.61, 6.05, 36.64], [-2.51, 13.65, 36.62], [-2.5, 13.57, 33.08], [-4.58, 6.21, 33.11], [-0.43, 3.29, 50.58], [-3.89, 2.6, 50.66], [-3.89, 2.6, 47.19], [-0.43, 3.3, 47.17], [-0.43, 3.29, 43.67], [-3.89, 2.6, 43.67], [-3.89, 2.6, 40.15], [-0.43, 3.29, 40.15], [-0.42, 3.28, 36.63], [-3.9, 2.62, 36.61], [-3.95, 2.75, 33.09], [-0.49, 3.24, 33.12]], "largest_force_eV_per_A": 0.054}, "notes_on_the_results": {"warnings": ["Cs₂P₃'s bare levels, and so the dipole, are those of its partly filled plane, and may be far from a real surface's. So may the line-up, where the crystals hardly bond."]}, "run_times": ["structure search with the learned potential PET-MAD and D3 (172 atoms): 168 s on 16 vCPUs (Intel Xeon).", "r²SCAN+rVV10 potentials and edges of a bulk crystal in our DFT code, 2 runs (2 to 10 atoms): 7 to 9 s each on 16 vCPUs (AMD EPYC).", "HSE06 band edges of a bulk crystal in our DFT code, 2 runs (2 to 10 atoms): 9 to 12 s each on 16 vCPUs (AMD EPYC, Intel Xeon).", "r²SCAN+rVV10 relaxation of a slab in our DFT code, 3 runs (72 to 172 atoms): 58 to 582 s each on 16 vCPUs (AMD EPYC).", "r²SCAN+rVV10 single point of a slab in our DFT code, 3 runs (72 to 172 atoms): 54 to 262 s each on 16 vCPUs (AMD EPYC, Intel Xeon)."]}